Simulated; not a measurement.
{"subject": "Diffusion of O as an interstitial along the Σ3 (112)[1-10] symmetric tilt boundary of NiAl (CsCl type)", "series": ["Interstitials diffusing along the Σ3 (112)[1-10] symmetric tilt boundary of NiAl (CsCl type), in which the moving element changes", "Diffusion of O as an interstitial along grain boundaries of NiAl (CsCl type), in which the boundary changes"], "method": "Plane-wave PAW r²SCAN, at a cutoff of 540 eV, with no spin–orbit coupling, zero-point energy, tunnelling or entropy. The periodic cell has 176 sites and one defect, 9.5 Å from its images. Its size is fixed, as are the atoms at its second boundary, 13.0 Å away. The perfect crystal's cell has 128 sites, and meshes that are about as dense. A learned potential proposed the defect's forms and the hops between them, some of several atoms at once, within about 4.5 Å of the boundary. An optimiser of ours then relaxed on r²SCAN's forces the forms that might be lowest, and the forms and saddles of the lowest routes, aiming at 0.03 eV/Å, on 5 k-points and with a Gaussian smearing of 0.25 eV. Those runs had no spin. Hops in which atoms pass from site to site in a ring round the cell, or that take an antisite about half its width from the rest of the defect, were left out. Each relaxed hop was traced from end to end, in steps that move no atom by more than about 1 Å, so a short one may have no points but its ends and its top. No frequencies were calculated. Each energy is a single point on 29 k-points, with a search for lower electronic states, extrapolated from a smearing of 0.15 eV. There the program solves a few k-points and interpolates to the rest, and the search's trials take a coarser mesh. The other methods are such single points on r²SCAN's deciding structures, on 29 k-points, scaled to their own volume of NiAl: PBEsol (510 eV, lengths × 0.9993) and RPBE (510 eV, lengths × 1.0186). Lengths, charges and moments are r²SCAN's. A route is a chain of hops that carries O on without end, at least partly along the named direction, and its migration barrier is its highest point over that defect's lowest form. Each migration barrier counts from the lowest state in its own cell, so where the boundary binds the mover it can have a higher one than the crystal and still carry more.", "known_errors": "In random cases without a gap, a second search, twice as hard and on another potential, changed the easiest direction's value by 0.03 eV on average (2% of the mean value), and by over 0.1 eV in 4 of 32, and the other direction's by 0.02 eV on average (1% of the mean value), and by over 0.1 eV in 3 of 32. In tests, mostly of metals' grain boundaries, a new search in a cell of about twice the area changed the easiest direction's value by 0.15 eV on average (8% of the mean value), and by over 0.1 eV in 7 of 12, and the other direction's by 0.13 eV on average (6% of the mean value), and by over 0.1 eV in 3 of 11. One ordered boundary or interface at 0 K isn't a real one, which is more disordered and has many routes.", "lab_check": "Too few measurements could be compared to pass or fail our migration barriers in conducting compounds. The mean error of r²SCAN was 1.56 eV for 3 loosely measured activation energies of guests in films of TiN (205% of their size, with all of ours too high). Such measurements disagree widely, and a film may have open gaps between its grains.", "clean_boundary": {"method": "r²SCAN", "crystal": "CsCl type", "sigma": 3, "disorientation_deg": 60.0, "energy_J_m2": 0.427, "excess_volume_A": 0.12, "roomiest_hole_radius_A": 1.81, "roomiest_hole_radius_in_the_bulk_A": 1.6, "repeat_in_coincidence_cells": 1, "found_by": "A search of 1,011 trials on interatomic potentials, ranked by the learned PET-MAD, varied the grains' slide, the boundary's number of atoms and its repeat, at the crystal's composition. r²SCAN relaxed the lowest candidates, and this is the lowest of those that ended soundly, or the simplest that ties with it."}, "in_the_perfect_crystal": [{"defect": "O as an interstitial", "searched": {"PET-MAD": {"starts": 19, "forms": 1, "paths": 5}, "r²SCAN": {"forms": 2, "paths": 1, "further_tops_looked_at": 1}}, "forms": [{"form": "A", "O": {"neighbours_A": {"Al": [1.77, 1.77], "Ni": [1.92, 1.92]}, "next_atom_beyond_those_A": 2.62, "Voronoi_volume_A3": 8.4, "Bader_charge_e": -1.6}, "over_the_lowest_form_eV": {"r²SCAN": 0.0}}, {"form": "B", "O": {"neighbours_A": {"Al": [1.73, 1.73], "Ni": [2.14, 2.14, 2.23, 2.23]}, "next_atom_beyond_those_A": 3.18, "Voronoi_volume_A3": 8.2, "Bader_charge_e": -1.6}, "over_the_lowest_form_eV": {"r²SCAN": 0.06}}], "main_hops": [{"hop": 1, "between_forms": ["B", "B"], "atoms_that_move_A": [["O", 2.03]], "O_at_the_top": {"neighbours_A": {"Al": [1.73, 1.73], "Ni": [2.14, 2.14, 2.23, 2.23]}, "next_atom_beyond_those_A": 3.18, "Voronoi_volume_A3": 8.2, "Bader_charge_e": -1.6}, "top": "Its higher end, as no barrier was found between the two.", "top_over_its_two_ends_eV": {"r²SCAN": [0.0, 0.0]}, "top_over_the_lowest_form_eV": {"r²SCAN": 0.06}}], "lowest_route_in_any_direction": {"hops_in_a_repeat": 2, "repeat_A": 2.86, "highest_hop": 1, "migration_barrier_eV": {"r²SCAN": 0.06, "PBEsol": 0.15, "RPBE": 0.09}}}], "at_the_boundary": [{"defect": "O as an interstitial", "searched": {"PET-MAD": {"starts": 82, "forms": 14, "paths": 177}, "r²SCAN": {"forms": 4, "paths": 6, "further_tops_looked_at": 6}}, "forms": [{"form": "A", "O": {"height_A": 0.0, "neighbours_A": {"Al": [1.79, 1.79, 1.8], "Ni": [1.96]}, "next_atom_beyond_those_A": 2.76, "Voronoi_volume_A3": 8.7}, "over_the_lowest_form_eV": {"r²SCAN": 0.0}}, {"form": "B", "O": {"height_A": 0.86, "neighbours_A": {"Al": [1.77, 1.79], "Ni": [1.9, 1.93]}, "next_atom_beyond_those_A": 2.58, "Voronoi_volume_A3": 8.5}, "over_the_lowest_form_eV": {"r²SCAN": 0.98}}], "main_hops": [{"hop": 1, "between_forms": ["A", "A"], "atoms_that_move_A": [["O", 1.9]], "O_at_the_top": {"height_A": 0.0, "neighbours_A": {"Al": [1.84, 1.84, 2.13, 2.14], "Ni": [2.02, 2.02]}, "next_atom_beyond_those_A": 2.96, "Voronoi_volume_A3": 7.9}, "top_over_its_two_ends_eV": {"r²SCAN": [0.38, 0.38]}, "top_over_the_lowest_form_eV": {"r²SCAN": 0.38}}, {"hop": 2, "between_forms": ["A", "A"], "atoms_that_move_A": [["O", 2.15]], "O_at_the_top": {"height_A": 0.98, "neighbours_A": {"Al": [1.8, 2.0, 2.0], "Ni": [1.93, 1.93]}, "next_atom_beyond_those_A": 2.53, "Voronoi_volume_A3": 8.2}, "top_over_its_two_ends_eV": {"r²SCAN": [0.82, 0.82]}, "top_over_the_lowest_form_eV": {"r²SCAN": 0.82}}, {"hop": 3, "between_forms": ["A", "B"], "atoms_that_move_A": [["O", 2.69]], "O_at_the_top": {"height_A": 1.15, "neighbours_A": {"Al": [1.74, 1.75]}, "next_atom_beyond_those_A": 1.98, "Voronoi_volume_A3": 8.3}, "top_over_its_two_ends_eV": {"r²SCAN": [1.04, 0.06]}, "top_over_the_lowest_form_eV": {"r²SCAN": 1.04}}, {"hop": 4, "between_forms": ["A", "B"], "atoms_that_move_A": [["O", 2.66]], "O_at_the_top": {"height_A": 1.05, "neighbours_A": {"Al": [1.79, 1.83, 2.25], "Ni": [1.9, 1.93]}, "next_atom_beyond_those_A": 2.83, "Voronoi_volume_A3": 8.5}, "top_over_its_two_ends_eV": {"r²SCAN": [1.08, 0.1]}, "top_over_the_lowest_form_eV": {"r²SCAN": 1.08}}], "lowest_route_along_[1-10]": {"hops_in_a_repeat": 2, "repeat_A": {"[1-10]": 4.05, "[11-1]": 0.0}, "highest_hop": 2, "migration_barrier_eV": {"r²SCAN": 0.82, "PBEsol": 0.67, "RPBE": 0.78}}, "lowest_route_along_[11-1]": {"hops_in_a_repeat": 2, "repeat_A": {"[1-10]": 0.0, "[11-1]": 4.96}, "highest_hop": 4, "migration_barrier_eV": {"r²SCAN": 1.08, "PBEsol": 1.02, "RPBE": 0.99}}}], "result": {"in the perfect crystal": {"migration_barrier_eV": {"r²SCAN": 0.06, "PBEsol": 0.15, "RPBE": 0.09}}, "along [1-10]": {"migration_barrier_eV": {"r²SCAN": 0.82, "PBEsol": 0.67, "RPBE": 0.78}}, "along [11-1]": {"migration_barrier_eV": {"r²SCAN": 1.08, "PBEsol": 1.02, "RPBE": 0.99}}, "segregation_energy_eV_negative_if_bound": {"r²SCAN": -1.06, "PBEsol": -0.95, "RPBE": -0.97}, "easiest_top_over_the_lowest_state_in_the_perfect_crystal_eV": {"r²SCAN": -0.25, "PBEsol": -0.28, "RPBE": -0.19}, "easiest_direction_less_the_perfect_crystal_eV": {"r²SCAN": 0.76, "PBEsol": 0.51, "RPBE": 0.69}, "agreement": "The methods agree on the sign. In r²SCAN, PBEsol and RPBE the migration barrier is higher along the boundary. They span 0.25 eV, or 33% of the largest.", "with_the_segregation_energy_counted": {"about": "That difference plus the segregation energy is the change in the activation energy of the flux that this defect carries, while it's dilute and in equilibrium with the perfect crystal. A strongly bound one soon fills its sites, and then gains less. Another defect may carry more.", "easiest_direction_less_the_perfect_crystal_eV": {"r²SCAN": -0.31, "PBEsol": -0.44, "RPBE": -0.28}, "agreement": "The methods agree on the sign. In r²SCAN, PBEsol and RPBE that flux has a lower activation energy along the boundary. They span 0.16 eV, or 36% of the largest."}, "log10_rates": {"about": "The common logarithm of (kT/h) exp(−E/kT), per second, with that migration barrier as E. The prefactor is assumed, and entropies and correlation are left out, so it may be off by a few powers of ten. It's for a defect that is already there.", "at_100_C": {"easiest direction": {"r²SCAN": 1.8, "PBEsol": 3.8, "RPBE": 2.4, "spread": 2.0}, "perfect crystal": {"r²SCAN": 12.1, "PBEsol": 10.9, "RPBE": 11.7, "spread": 1.2}}, "at_400_C": {"easiest direction": {"r²SCAN": 7.0, "PBEsol": 8.1, "RPBE": 7.3, "spread": 1.1}, "perfect crystal": {"r²SCAN": 12.7, "PBEsol": 12.0, "RPBE": 12.5, "spread": 0.7}}}}, "structures": {"of": "O as an interstitial, at the boundary, relaxed in r²SCAN", "cell_A": [[8.0999, 4.9602, 0.0], [-8.0999, 4.9602, 0.0], [0.0, 0.0, 25.9508]], "boundary_at_z_A": 12.98, "symbols": "Al Ni Ni Al Al Ni Al Ni Ni Al Al Ni Al Ni Ni Al Al Ni Al Ni Ni Al Al Ni Ni Al Al Ni Al Ni Ni Al Al Ni Ni Al Ni Al Al Ni Al Ni Al Ni Ni Al Ni Al Al Ni Al Ni Ni Al Al Ni Ni Al Ni Al Al Ni Ni Al Al Ni Al Ni Ni Al Al Ni Ni Al Ni Al Al Ni Al Ni Al Ni Ni Al Ni Al Al Ni Al Ni Ni Al Al Ni Ni Al Ni Al Al Ni Ni Al Al Ni Al Ni Ni Al Al Ni Ni Al Ni Al Al Ni Al Ni Al Ni Ni Al Ni Al Al Ni Al Ni Ni Al Al Ni Ni Al Ni Al Al Ni Ni Al Al Ni Al Ni Ni Al Al Ni Ni Al Ni Al Al Ni Al Ni Al Ni Ni Al Ni Al Al Ni Al Ni Ni Al Al Ni Ni Al Ni Al Al Ni O", "lowest_form_A": [[-1.01, 5.8, 0.0], [-1.01, 8.28, 0.0], [-3.04, 9.89, 1.26], [-3.04, 7.44, 1.31], [-3.04, 7.44, 24.64], [-3.04, 9.89, 24.69], [3.04, 0.83, 0.0], [3.04, 3.32, 0.0], [1.01, 4.93, 1.26], [1.01, 2.48, 1.31], [1.01, 2.48, 24.64], [1.01, 4.93, 24.69], [3.04, 5.8, 0.0], [3.04, 8.28, 0.0], [1.01, 9.89, 1.26], [1.01, 7.44, 1.31], [1.01, 7.44, 24.64], [1.01, 9.89, 24.69], [7.09, 5.8, 0.0], [7.09, 8.28, 0.0], [5.06, 9.89, 1.26], [5.06, 7.44, 1.31], [5.06, 7.44, 24.64], [5.06, 9.89, 24.69], [-1.01, 6.6, 2.35], [-1.01, 9.1, 2.38], [-3.04, 5.79, 3.55], [-3.04, 8.29, 3.57], [-1.01, 7.45, 4.7], [-1.01, 4.98, 4.72], [-3.04, 6.63, 5.85], [-3.04, 9.11, 5.89], [-1.01, 5.79, 7.04], [-1.01, 8.27, 7.05], [-3.04, 9.93, 8.2], [-3.03, 7.44, 8.18], [-1.01, 6.63, 9.36], [-0.99, 9.12, 9.36], [-3.04, 5.79, 10.55], [-2.98, 8.31, 10.43], [-1.0, 7.46, 11.64], [-1.02, 5.0, 11.7], [-2.95, 9.18, 12.98], [-2.77, 6.39, 12.98], [-1.02, 5.0, 14.25], [-1.0, 7.46, 14.31], [-2.98, 8.31, 15.52], [-3.04, 5.79, 15.4], [-0.99, 9.12, 16.59], [-1.01, 6.63, 16.59], [-3.03, 7.44, 17.77], [-3.04, 9.93, 17.75], [-1.01, 8.27, 18.9], [-1.01, 5.79, 18.91], [-3.04, 9.11, 20.06], [-3.04, 6.63, 20.1], [-1.01, 4.98, 21.23], [-1.01, 7.45, 21.24], [-3.04, 8.29, 22.38], [-3.04, 5.79, 22.4], [-1.01, 9.1, 23.57], [-1.01, 6.6, 23.6], [3.04, 1.65, 2.35], [3.04, 4.14, 2.38], [1.01, 0.83, 3.56], [1.01, 3.33, 3.58], [3.03, 2.49, 4.71], [3.04, 0.02, 4.72], [1.01, 1.69, 5.88], [1.01, 4.15, 5.9], [3.04, 0.84, 7.04], [3.03, 3.31, 7.08], [1.0, 4.98, 8.23], [1.01, 2.5, 8.25], [3.07, 1.65, 9.37], [3.03, 4.16, 9.41], [1.0, 0.84, 10.57], [0.97, 3.37, 10.64], [2.94, 2.45, 11.58], [3.03, 0.02, 11.68], [0.97, 4.15, 12.98], [0.95, 1.63, 12.97], [3.03, 0.02, 14.26], [2.94, 2.45, 14.37], [0.97, 3.37, 15.32], [1.0, 0.84, 15.38], [3.03, 4.16, 16.54], [3.07, 1.65, 16.58], [1.01, 2.5, 17.7], [1.0, 4.98, 17.72], [3.03, 3.31, 18.87], [3.04, 0.84, 18.91], [1.01, 4.16, 20.05], [1.01, 1.69, 20.07], [3.04, 0.02, 21.23], [3.03, 2.49, 21.24], [1.01, 3.33, 22.37], [1.01, 0.83, 22.4], [3.04, 4.14, 23.57], [3.04, 1.65, 23.6], [3.04, 6.61, 2.35], [3.04, 9.1, 2.38], [1.01, 5.79, 3.55], [1.01, 8.29, 3.57], [3.04, 7.45, 4.71], [3.03, 4.98, 4.72], [1.01, 6.64, 5.87], [1.02, 9.12, 5.89], [3.03, 5.79, 7.05], [3.04, 8.26, 7.08], [1.03, 9.94, 8.22], [1.01, 7.46, 8.22], [3.02, 6.62, 9.37], [3.04, 9.11, 9.39], [0.99, 5.82, 10.57], [1.01, 8.3, 10.6], [3.02, 7.47, 11.66], [2.98, 5.09, 11.7], [1.01, 9.1, 12.98], [1.02, 6.62, 12.97], [2.98, 5.09, 14.25], [3.02, 7.47, 14.29], [1.01, 8.3, 15.35], [0.99, 5.82, 15.38], [3.04, 9.11, 16.56], [3.02, 6.62, 16.58], [1.01, 7.46, 17.73], [1.03, 9.94, 17.73], [3.04, 8.26, 18.88], [3.03, 5.79, 18.9], [1.02, 9.12, 20.06], [1.01, 6.64, 20.08], [3.03, 4.98, 21.23], [3.04, 7.45, 21.24], [1.01, 8.29, 22.38], [1.01, 5.79, 22.4], [3.04, 9.1, 23.57], [3.04, 6.61, 23.6], [7.09, 6.61, 2.35], [7.09, 9.1, 2.38], [5.06, 5.79, 3.56], [5.06, 8.28, 3.57], [7.09, 7.45, 4.72], [7.09, 4.97, 4.73], [5.06, 6.63, 5.88], [5.06, 9.1, 5.89], [7.09, 5.8, 7.05], [7.08, 8.27, 7.08], [5.07, 9.92, 8.2], [5.06, 7.45, 8.23], [7.08, 6.62, 9.38], [7.08, 9.11, 9.4], [5.04, 5.79, 10.57], [5.05, 8.28, 10.6], [7.06, 7.44, 11.66], [7.07, 4.98, 11.68], [5.04, 9.03, 12.98], [5.02, 6.61, 12.97], [7.08, 4.98, 14.26], [7.06, 7.44, 14.29], [5.05, 8.28, 15.36], [5.04, 5.79, 15.38], [7.08, 9.11, 16.55], [7.08, 6.62, 16.57], [5.06, 7.45, 17.72], [5.07, 9.92, 17.74], [7.08, 8.27, 18.87], [7.09, 5.8, 18.9], [5.06, 9.11, 20.06], [5.06, 6.63, 20.07], [7.09, 4.98, 21.22], [7.09, 7.45, 21.23], [5.06, 8.28, 22.38], [5.06, 5.79, 22.4], [7.09, 9.1, 23.57], [7.09, 6.61, 23.6], [3.99, 2.86, 12.97]], "top_of_the_easiest_route_A": [[-1.01, 5.8, 0.0], [-1.01, 8.28, 0.0], [-3.04, 9.89, 1.26], [-3.04, 7.44, 1.31], [-3.04, 7.44, 24.64], [-3.04, 9.89, 24.69], [3.04, 0.83, 0.0], [3.04, 3.32, 0.0], [1.01, 4.93, 1.26], [1.01, 2.48, 1.31], [1.01, 2.48, 24.64], [1.01, 4.93, 24.69], [3.04, 5.8, 0.0], [3.04, 8.28, 0.0], [1.01, 9.89, 1.26], [1.01, 7.44, 1.31], [1.01, 7.44, 24.64], [1.01, 9.89, 24.69], [7.09, 5.8, 0.0], [7.09, 8.28, 0.0], [5.06, 9.89, 1.26], [5.06, 7.44, 1.31], [5.06, 7.44, 24.64], [5.06, 9.89, 24.69], [-1.01, 6.6, 2.35], [-1.01, 9.09, 2.38], [-3.04, 5.77, 3.55], [-3.04, 8.27, 3.58], [-1.01, 7.42, 4.71], [-1.01, 4.95, 4.72], [-3.04, 6.6, 5.86], [-3.04, 9.07, 5.9], [-1.01, 5.74, 7.03], [-1.0, 8.21, 7.08], [-3.04, 9.85, 8.24], [-3.04, 7.39, 8.21], [-1.0, 6.54, 9.34], [-1.0, 9.04, 9.4], [-3.04, 5.7, 10.48], [-3.04, 8.22, 10.58], [-0.99, 7.36, 11.62], [-1.03, 4.92, 11.68], [-3.04, 9.26, 12.85], [-3.04, 6.38, 12.7], [-1.03, 5.14, 14.23], [-1.08, 7.59, 14.3], [-3.04, 8.44, 15.8], [-3.04, 5.8, 15.44], [-0.96, 9.22, 16.58], [-1.03, 6.7, 16.56], [-3.04, 7.45, 17.86], [-3.04, 9.97, 17.78], [-0.99, 8.33, 18.9], [-1.02, 5.85, 18.92], [-3.04, 9.14, 20.08], [-3.04, 6.65, 20.14], [-1.02, 5.01, 21.24], [-1.01, 7.48, 21.25], [-3.04, 8.3, 22.39], [-3.04, 5.8, 22.42], [-1.01, 9.11, 23.57], [-1.01, 6.62, 23.61], [3.04, 1.64, 2.35], [3.04, 4.13, 2.38], [1.01, 0.82, 3.56], [1.01, 3.31, 3.58], [3.03, 2.46, 4.71], [3.04, -0.01, 4.72], [1.0, 1.65, 5.87], [1.01, 4.12, 5.9], [3.03, 0.78, 7.03], [3.03, 3.25, 7.08], [1.01, 4.91, 8.24], [1.0, 2.44, 8.24], [3.03, 1.58, 9.34], [3.03, 4.08, 9.4], [1.01, 0.79, 10.58], [0.98, 3.28, 10.63], [3.01, 2.4, 11.62], [3.06, -0.04, 11.68], [1.0, 4.17, 12.97], [1.04, 1.69, 12.98], [3.05, 0.18, 14.23], [3.11, 2.63, 14.3], [1.03, 3.44, 15.33], [1.04, 0.94, 15.37], [2.98, 4.26, 16.58], [3.06, 1.74, 16.56], [1.02, 2.58, 17.71], [0.98, 5.07, 17.73], [3.02, 3.37, 18.9], [3.04, 0.89, 18.92], [1.0, 4.2, 20.05], [1.01, 1.74, 20.08], [3.04, 0.05, 21.24], [3.03, 2.52, 21.25], [1.0, 3.35, 22.37], [1.01, 0.86, 22.4], [3.04, 4.15, 23.57], [3.04, 1.66, 23.61], [3.04, 6.6, 2.35], [3.04, 9.09, 2.38], [1.01, 5.78, 3.56], [1.01, 8.27, 3.58], [3.04, 7.42, 4.71], [3.04, 4.95, 4.73], [1.02, 6.61, 5.87], [1.01, 9.08, 5.9], [3.04, 5.74, 7.06], [3.04, 8.22, 7.07], [1.02, 9.87, 8.24], [1.02, 7.4, 8.24], [3.04, 6.55, 9.39], [3.04, 9.03, 9.39], [1.01, 5.75, 10.59], [1.04, 8.24, 10.62], [3.04, 7.35, 11.68], [3.03, 4.89, 11.71], [1.03, 9.13, 12.96], [0.98, 6.65, 12.98], [2.98, 5.16, 14.21], [3.02, 7.58, 14.29], [0.99, 8.4, 15.32], [0.98, 5.9, 15.37], [3.04, 9.19, 16.55], [3.02, 6.71, 16.56], [1.01, 7.54, 17.71], [1.04, 10.03, 17.73], [3.04, 8.32, 18.87], [3.02, 5.85, 18.9], [1.02, 9.16, 20.05], [1.01, 6.7, 20.08], [3.03, 5.01, 21.23], [3.04, 7.48, 21.23], [1.02, 8.31, 22.37], [1.01, 5.82, 22.4], [3.04, 9.11, 23.58], [3.04, 6.62, 23.6], [7.09, 6.6, 2.35], [7.09, 9.09, 2.38], [5.06, 5.77, 3.56], [5.06, 8.27, 3.57], [7.08, 7.42, 4.71], [7.09, 4.95, 4.73], [5.06, 6.6, 5.87], [5.06, 9.07, 5.88], [7.09, 5.74, 7.06], [7.08, 8.22, 7.07], [5.06, 9.85, 8.18], [5.06, 7.38, 8.23], [7.09, 6.55, 9.39], [7.08, 9.04, 9.39], [5.06, 5.74, 10.56], [5.06, 8.19, 10.61], [7.09, 7.35, 11.68], [7.09, 4.89, 11.71], [5.06, 9.04, 12.97], [5.06, 6.64, 13.03], [7.15, 5.16, 14.21], [7.1, 7.58, 14.29], [5.06, 8.33, 15.36], [5.06, 5.87, 15.39], [7.09, 9.19, 16.55], [7.1, 6.71, 16.56], [5.06, 7.49, 17.72], [5.06, 9.95, 17.78], [7.08, 8.32, 18.87], [7.1, 5.85, 18.9], [5.06, 9.13, 20.07], [5.06, 6.65, 20.05], [7.09, 5.01, 21.23], [7.08, 7.48, 21.23], [5.06, 8.3, 22.38], [5.06, 5.81, 22.4], [7.09, 9.11, 23.58], [7.08, 6.62, 23.6], [5.06, 2.89, 13.96]]}, "run_times": ["search for forms and paths on the learned potential PET-MAD (177 atoms): 2,438 s on 16 vCPUs (AMD EPYC).", "r²SCAN relaxations of forms, paths and saddles in the DFT code, 14 runs (177 atoms): 119 to 4,361 s each on 16 vCPUs (AMD EPYC, Intel Xeon, Intel Xeon 6975P-C).", "search for forms and paths on the learned potential PET-MAD, 12 runs (129 to 177 atoms): 2 to 838 s each on 8 vCPUs (AMD EPYC, Intel Xeon).", "r²SCAN single point, with a search for lower electronic states, in the DFT code, 6 runs (177 atoms): 59 to 75 s each on one H100.", "PBEsol stresses of the perfect crystal, for its lattice, in the DFT code (2 atoms): 5 s on 16 vCPUs (AMD EPYC).", "PBEsol single point, with a search for lower electronic states, in the DFT code, 4 runs (177 atoms): 27 to 36 s each on one H100.", "RPBE stresses of the perfect crystal, for its lattice, in the DFT code (2 atoms): 7 s on 16 vCPUs (AMD EPYC).", "RPBE single point, with a search for lower electronic states, in the DFT code, 4 runs (177 atoms): 26 to 30 s each on one H100.", "r²SCAN single point, with a search for lower electronic states, in the DFT code, 3 runs (129 to 176 atoms): 263 to 1,201 s each on 16 vCPUs (AMD EPYC, Intel Xeon 6975P-C).", "PBEsol single point, with a search for lower electronic states, in the DFT code, 3 runs (129 to 176 atoms): 84 to 485 s each on 16 vCPUs (AMD EPYC, Intel Xeon, Intel Xeon 6975P-C).", "RPBE single point, with a search for lower electronic states, in the DFT code, 3 runs (129 to 176 atoms): 108 to 519 s each on 16 vCPUs (AMD EPYC, AMD EPYC 9R45, Intel Xeon 6975P-C).", "r²SCAN relaxations of forms, paths and saddles in the DFT code, 3 runs (129 atoms): 312 to 337 s each on 8 vCPUs (AMD EPYC, Intel Xeon).", "r²SCAN single point, with a search for lower electronic states, in the DFT code (128 atoms): 32 s on one H200.", "PBEsol single point, with a search for lower electronic states, in the DFT code (128 atoms): 19 s on one H200.", "RPBE single point, with a search for lower electronic states, in the DFT code (128 atoms): 20 s on one H200."]}